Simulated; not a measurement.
{"series": "Adsorption of compounds of Ti on Si(100)-(2×1), with one Cl on each dimer atom", "what_changes": "the ligands", "about": "These values are gathered from the members' own records, and the series may have further members that aren't given here. A pair of members is compared in the methods that have both. The methods disagree on it if two put it in opposite orders, each by more than any stated margin, and it's otherwise too close to tell if one is within that margin. Signs are counted likewise. A percentage is null where the mean size is within the margin. Agreement between methods doesn't show that they're right.", "quantities": [{"quantity": "adsorption energy, in eV", "methods_and_checks": ["Plane-wave PAW DFT, with one adsorbate in a periodic slab's cell. A learned potential proposed the poses, r²SCAN+rVV10 relaxed the best, and the other functionals took its lowest structure, which they relaxed again on metals and left as it was elsewhere, so another form may be lower in them. Each value is for the lowest structure found in which the adsorbate stays whole, counted from the clean slab and the free adsorbate, and is negative for binding. A member that reacted in every start, or in effect in its lowest structure, is missing. Reactions weren't searched for and no barrier was calculated, so a member with no remark on a lower product may be only metastable too. Members can also differ in their cell, as each one's coverage shows, and unlike surfaces in their slab's thickness and in how fully they're ended."], "members": [{"member": "TiBr4", "note": "0.8 per nm²; no bond to the surface; its class is unchecked against measurements", "r²SCAN+rVV10": -0.35, "rev-vdW-DF2": -0.31, "RPBE-D3": -0.34, "HSE06-D3": -0.5, "ωB97M-V": -0.41}, {"member": "TiI4", "note": "0.8 per nm²; no bond to the surface; the search also met a lower product of a reaction, at -0.55 eV in r²SCAN+rVV10; its class is unchecked against measurements", "r²SCAN+rVV10": -0.42, "rev-vdW-DF2": -0.38, "RPBE-D3": -0.41, "HSE06-D3": -0.63, "ωB97M-V": -0.51}, {"member": "Ti(OMe)4", "note": "0.8 per nm²; no bond to the surface; counted from the monomer, though its vapour can be largely dimers; the search also met a lower product of a reaction, at -0.83 eV in r²SCAN+rVV10; its class is unchecked against measurements", "r²SCAN+rVV10": -0.52, "rev-vdW-DF2": -0.45, "RPBE-D3": -0.46, "HSE06-D3": -0.54, "ωB97M-V": -0.55}, {"member": "Ti(NMe2)4", "note": "0.8 per nm²; no bond to the surface; its class is unchecked against measurements; its own record has a doubt", "r²SCAN+rVV10": -0.6, "rev-vdW-DF2": -0.54, "RPBE-D3": -0.54, "HSE06-D3": -0.64}], "agreement": {"margin": 0.05, "all methods": {"on_each_member's_sign": {"agree": 4, "disagree": 0}, "on_each_pair's_order": {"agree": 3, "disagree": 1, "too_close_to_tell": 2}}, "rev-vdW-DF2 against r²SCAN+rVV10": {"on_each_member's_sign": {"agree": 4, "disagree": 0}, "on_each_pair's_order": {"agree": 6, "disagree": 0}, "mean_difference": 0.0525, "mean_absolute_difference_as_percent_of_the_mean_size": 11.1, "mean_absolute_difference_in_changes_between_members_as_percent_of_their_mean_size": 12.9}, "RPBE-D3 against r²SCAN+rVV10": {"on_each_member's_sign": {"agree": 4, "disagree": 0}, "on_each_pair's_order": {"agree": 5, "disagree": 0, "too_close_to_tell": 1}, "mean_difference": 0.035, "mean_absolute_difference_as_percent_of_the_mean_size": 7.4, "mean_absolute_difference_in_changes_between_members_as_percent_of_their_mean_size": 23.5}, "HSE06-D3 against r²SCAN+rVV10": {"on_each_member's_sign": {"agree": 4, "disagree": 0}, "on_each_pair's_order": {"agree": 3, "disagree": 1, "too_close_to_tell": 2}, "mean_difference": -0.105, "mean_absolute_difference_as_percent_of_the_mean_size": 22.2, "mean_absolute_difference_in_changes_between_members_as_percent_of_their_mean_size": 80.0}, "ωB97M-V against r²SCAN+rVV10": {"on_each_member's_sign": {"agree": 3, "disagree": 0}, "on_each_pair's_order": {"agree": 2, "disagree": 0, "too_close_to_tell": 1}, "mean_difference": -0.06, "mean_absolute_difference_as_percent_of_the_mean_size": 14.0, "mean_absolute_difference_in_changes_between_members_as_percent_of_their_mean_size": 35.3}}}]}